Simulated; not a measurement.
{"series": "Ordered monolayers: C–H* + R–C≡CH → C–CH=CHR*; diamond(111), with one H on each top C atom; 4.56 molecules per nm²", "what_changes": "the tail", "about": "These values are gathered from the members' own records, and the series may have further members that aren't given here. A pair of members is compared in the methods that have both. The methods disagree on it if two put it in opposite orders, each by more than any stated margin, and it's otherwise too close to tell if one is within that margin. Signs are counted likewise. A percentage is null where the mean size is within the margin. Agreement between methods doesn't show that they're right.", "quantities": [{"quantity": "the energy of the equation, per molecule, in eV", "methods_and_checks": ["Plane-wave PAW DFT in VASP 6.6.1, at 0 K with no vibrations. rev-vdW-DF2 relaxed the structures, and r²SCAN+rVV10, optB88-vdW and BEEF-vdW are single points on those. These calculations missed our marks against measured monolayers, as their changes of work function are off by 69 to 87%, mostly too negative, and their energies are unchecked. A second, harder search of 55 random layers found a packing over 0.1 eV lower for 3 of them, by up to 0.3 eV (16%). It moved their changes of work function, which depend strongly on the packing, by about 0.14 eV (12%) on average, and by up to 1.6 eV."], "members": [{"member": "R = butyl", "rev-vdW-DF2": -1.52, "r²SCAN+rVV10": -1.58, "optB88-vdW": -1.64, "BEEF-vdW": -1.16}, {"member": "R = octyl", "rev-vdW-DF2": -1.85, "r²SCAN+rVV10": -1.92, "optB88-vdW": -2.1, "BEEF-vdW": -1.42}, {"member": "R = dodecyl", "rev-vdW-DF2": -2.2, "r²SCAN+rVV10": -2.28, "optB88-vdW": -2.59, "BEEF-vdW": -1.66}, {"member": "R = octadecyl", "rev-vdW-DF2": -2.67, "r²SCAN+rVV10": -2.77, "optB88-vdW": -3.29, "BEEF-vdW": -1.95}], "agreement": {"margin": 0.1, "all methods": {"on_each_member's_sign": {"agree": 4, "disagree": 0}, "on_each_pair's_order": {"agree": 6, "disagree": 0}}, "r²SCAN+rVV10 against rev-vdW-DF2": {"on_each_member's_sign": {"agree": 4, "disagree": 0}, "on_each_pair's_order": {"agree": 6, "disagree": 0}, "mean_difference": -0.0775, "mean_absolute_difference_as_percent_of_the_mean_size": 3.8, "mean_absolute_difference_in_changes_between_members_as_percent_of_their_mean_size": 3.4}, "optB88-vdW against rev-vdW-DF2": {"on_each_member's_sign": {"agree": 4, "disagree": 0}, "on_each_pair's_order": {"agree": 6, "disagree": 0}, "mean_difference": -0.345, "mean_absolute_difference_as_percent_of_the_mean_size": 16.7, "mean_absolute_difference_in_changes_between_members_as_percent_of_their_mean_size": 43.2}, "BEEF-vdW against rev-vdW-DF2": {"on_each_member's_sign": {"agree": 4, "disagree": 0}, "on_each_pair's_order": {"agree": 6, "disagree": 0}, "mean_difference": 0.513, "mean_absolute_difference_as_percent_of_the_mean_size": 24.9, "mean_absolute_difference_in_changes_between_members_as_percent_of_their_mean_size": 31.3}}}, {"quantity": "the change of work function, in eV", "methods_and_checks": ["Plane-wave PAW DFT in VASP 6.6.1, at 0 K with no vibrations. rev-vdW-DF2 relaxed the structures, and r²SCAN+rVV10, optB88-vdW and BEEF-vdW are single points on those. These calculations missed our marks against measured monolayers, as their changes of work function are off by 69 to 87%, mostly too negative, and their energies are unchecked. A second, harder search of 55 random layers found a packing over 0.1 eV lower for 3 of them, by up to 0.3 eV (16%). It moved their changes of work function, which depend strongly on the packing, by about 0.14 eV (12%) on average, and by up to 1.6 eV."], "members": [{"member": "R = butyl", "rev-vdW-DF2": -0.5, "r²SCAN+rVV10": -0.45, "optB88-vdW": -0.47, "BEEF-vdW": -0.47}, {"member": "R = octyl", "rev-vdW-DF2": -0.5, "r²SCAN+rVV10": -0.45, "optB88-vdW": -0.47, "BEEF-vdW": -0.47}, {"member": "R = dodecyl", "rev-vdW-DF2": -0.44, "r²SCAN+rVV10": -0.39, "optB88-vdW": -0.41, "BEEF-vdW": -0.41}, {"member": "R = octadecyl", "rev-vdW-DF2": -0.51, "r²SCAN+rVV10": -0.46, "optB88-vdW": -0.48, "BEEF-vdW": -0.48}], "agreement": {"margin": 0.3, "all methods": {"on_each_member's_sign": {"agree": 4, "disagree": 0}, "on_each_pair's_order": {"agree": 0, "disagree": 0, "too_close_to_tell": 6}}, "r²SCAN+rVV10 against rev-vdW-DF2": {"on_each_member's_sign": {"agree": 4, "disagree": 0}, "on_each_pair's_order": {"agree": 0, "disagree": 0, "too_close_to_tell": 6}, "mean_difference": 0.05, "mean_absolute_difference_as_percent_of_the_mean_size": 10.3, "mean_absolute_difference_in_changes_between_members_as_percent_of_their_mean_size": null}, "optB88-vdW against rev-vdW-DF2": {"on_each_member's_sign": {"agree": 4, "disagree": 0}, "on_each_pair's_order": {"agree": 0, "disagree": 0, "too_close_to_tell": 6}, "mean_difference": 0.03, "mean_absolute_difference_as_percent_of_the_mean_size": 6.2, "mean_absolute_difference_in_changes_between_members_as_percent_of_their_mean_size": null}, "BEEF-vdW against rev-vdW-DF2": {"on_each_member's_sign": {"agree": 4, "disagree": 0}, "on_each_pair's_order": {"agree": 0, "disagree": 0, "too_close_to_tell": 6}, "mean_difference": 0.03, "mean_absolute_difference_as_percent_of_the_mean_size": 6.2, "mean_absolute_difference_in_changes_between_members_as_percent_of_their_mean_size": null}}}]}